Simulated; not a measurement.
{"formula": "Cs2RaNb2O7", "space_group": "C2/m", "property": "orbital make-up of the electronic states", "method": {"name": "r²SCAN, with Löwdin's projections of the states", "program": "our DFT code", "known_error": "In our tests on 61 crystals, our DFT code and VASP agreed within 0.05 eV on a centre and 1 point on a share nine times in ten, but another choice of orbitals often changes a share by 10 to 60% of itself, and typically moves a centre by 0.1 eV, or by 0.3 for an early metal's d and 0.7 for a metal's p."}, "notes": ["Our DFT code projects the states on free atoms' orbitals, made orthogonal by Löwdin's method, and our own script averages over energy, so counts and shares are approximate.", "A shell's centre is the mean energy of the middle 80% of its filled states, over all its element's atoms, and its marks are the means around their 10% and 90% points. Its count includes its share of the bonds, so a formally empty shell has one too.", "What a shell has below the lowest energy that is counted, as in the 2s bands of N, O and F, is left out, so its count can be short.", "Energies are from the valence-band top, and states are counted down to −12 eV, or −17 for Cs 5p. A shell may have gaps between its marks, so its centre is a mean and needn't be a level. Weight in a distant band can pull a mark far out, and the centre too.", "The shares of the highest filled and the lowest empty state are means over any states that are degenerate with them. Those within 0.3 eV can differ, since a flatter band nearby can outweigh that state.", "The rest of the states lies in shells that aren't named, such as most elements' outer s, or in no orbital, as between the atoms. Most metals' empty p shells aren't projected on, so their neighbours' counts and shares take in part of that weight.", "The empty d shell of Ra is projected on for the shares, and not for the counts.", "The empty d shell of Cs isn't projected on, so the other atoms' shares take in part of that weight.", "The d shell of Ra is wide enough to take in part of the neighbours' states, so its weight in the filled states can be too high.", "These states are calculated without spin–orbit coupling, which would split Cs 5p.", "The remaining notes are on the crystal's structure and ground state.", "Nearly all the compounds of Ra from which the hull is built are copies of like elements' compounds, so a missing competing phase is likelier than usual.", "The gap in r²SCAN is typically 20 to 30% too narrow, by our tests."], "structure": {"cell": {"a": 5.858, "b": 5.838, "c": 12.284, "beta": 103.51}, "sites": [["Cs", "4i", 0.1933, 0, 0.3816], ["Ra", "2a", 0, 0, 0], ["Nb", "4i", 0.3872, 0, 0.8186], ["O", "2b", 0, 0.5, 0], ["O", "4i", 0.3417, 0, 0.6661], ["O", "8j", 0.1746, 0.2461, 0.8295]], "relaxed_in": "r²SCAN", "starting_structure": "a guess, made by putting other elements into another crystal's structure, with its cell estimated from like compounds, by learned potentials and a fit to DFT's volumes"}, "values": {"filled_shells": {"Cs 5p": {"electrons_per_atom": 5.9, "centre_eV": -7.02, "lower_mark_eV": -7.6, "upper_mark_eV": -5.8}, "Nb 4d": {"electrons_per_atom": 2.6, "centre_eV": -3.21, "lower_mark_eV": -5.2, "upper_mark_eV": -2.0}, "O 2p": {"electrons_per_atom": 5.0, "centre_eV": -1.91, "lower_mark_eV": -4.1, "upper_mark_eV": -0.5}}, "shares_within_0.3_eV_of_the_valence_band_top_percent": {"O 2p": 96, "Ra 6d": 1, "Nb 4d": 1, "the rest": 3}, "shares_within_0.3_eV_of_the_conduction_band_bottom_percent": {"Nb 4d": 83, "O 2p": 14, "Ra 6d": 1, "the rest": 2}, "shares_of_the_highest_filled_state_percent": {"O 2p": 97, "Nb 4d": 1, "the rest": 3}, "shares_of_the_lowest_empty_state_percent": {"Nb 4d": 83, "O 2p": 13, "Ra 6d": 3, "the rest": 1}}, "ground_state": {"method": "r²SCAN", "program": "our DFT code", "energy_above_hull_meV_per_atom": 6, "magnetic_order": "none"}, "notes_on_the_results": {"notes": ["The highest energy at which Cs 5p holds most of the states is −6.49 eV, and the next band begins 1.60 eV above that."]}, "run_times": {"this_property": ["Our DFT code, r²SCAN single point with density of states, 2 runs (12 atoms, 108 k-points, 980-point k-mesh for the density of states): 13 to 59 s each on 16 vCPUs.", "Of these, the runs added for the analysis of the shells (methods run: r²SCAN) used 3.5 vCPU-minutes.", "Of these, the runs added for the analysis of the band edges (methods run: r²SCAN) used 16 vCPU-minutes.", "A calculation may also rest on runs that weren't added for it."]}}